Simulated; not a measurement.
{"reaction": "ZnCl2 + HCOOH → Zn(HCOO)Cl + HCl", "what": "Protolysis in the gas: the HCOO of HCOOH takes the place of Cl on Zn, and that leaves with its H.", "abbreviations": {"HCOO": "formate"}, "about": "One reaction of two uncharged molecules in the gas. The first is a precursor for atomic layer or chemical vapour deposition, a fragment of one or the product of its earlier exchanges, and the other a co-reactant, etchant, by-product or radical that it may meet. Such reactions run where doses overlap, and are only analogues of those on a surface. The reaction was listed by rule, so the same pair may react faster in another way, and its molecules may never have been made. Each is taken as a monomer, though some, such as BH3 and many of Al's, dimerise. Formulas show which atoms are joined, and no multiple bonds.", "method": {"program": "PySCF 2.15.1, in Gaussian basis sets with density fitting. Elements beyond Kr have scalar-relativistic core potentials, and lighter ones no relativity.", "search": "The learned potential OrbMol-v2 searched each molecule's shapes, conformers and spins. It sought the path from random guesses with the bonds half made, and by drawing the free molecules together, and followed each saddle down on both sides. Isomers of one complex are taken to interconvert freely.", "structures": "The lowest few forms of each molecule and the lowest path's saddles were relaxed in ωB97X-D3(BJ), in def2-TZVP with def2-SVP on C and H. So were that path's intermediates, and the reactants' complex and the deepest one where the potential binds them by over 34 kJ/mol, in one whole spin. That functional also gave the harmonic vibrations (by finite differences), the dipoles, the Mayer bond orders and the Hirshfeld charges, whose free atoms are spherical, spin-restricted Hartree–Fock ones.", "energies": "Single points on those structures in def2-TZVPD, with no counterpoise correction. ωB97M-V is the main method, and each molecule has the spin that is lowest in it. Open shells are unrestricted, and so is a singlet saddle, pair's complex or molecule with a partly filled d shell, where ωB97X-D3(BJ) finds that lower. Those states were tested for stability only in that functional, from which the others start. The d⁰ molecules of Cr, Ru and Os were tested too, unless a doubt says otherwise, but are taken as open shells only where all four functionals prefer that by 8 kJ/mol or more, since exact exchange favours it. Other singlet molecules are restricted and untested. r²SCAN has no exact exchange, and usually puts barriers too low. Spin–orbit coupling is left out, but for the levels of free O, OH and halogen atoms, which are from separate first-order PBE0 runs in our DFT code.", "CCSD(T)": "On restricted Hartree–Fock orbitals with a frozen core, in def2-TZVPP, plus MP2's change on going to def2-QZVPP. It isn't extrapolated to a complete basis. Transition metals' outer s and p shells, and the d shells of Ga to Br and In to I, are correlated in these valence bases with no counterpoise correction, which overbinds their saddles and complexes (by up to 26 kJ/mol, or 39%, in a few tests in MP2).", "thermal_terms": "Ideal gases at 1 bar, of rigid rotors with unscaled harmonic vibrations, each in one conformer. The entropy of modes under about 100 cm⁻¹ is damped by Grimme's formula. All the methods share these terms.", "rates": "Transition-state theory from the free reactants over each saddle, with Eckart's tunnelling. That is in series with their meeting, as hard spheres 5 Å across, and with the products' parting, by detailed balance with such a meeting (or for a single product, with its falling apart at kT/h). They're forward rates, in the limit of high pressure, with any complex in a steady state. An error of 10 kJ/mol changes one eightfold at 300 °C. The shared entropies' error can be tenfold too, and isn't in the spread."}, "known_errors": ["Against measurements on small molecules, ωB97M-V missed three of our five marks. Its reaction enthalpies are off by 7 kJ/mol on average (8%) in 27 cases with no transition metal, which passed, and by 20 (24%) in 14 with one, which missed. Its 16 rates of abstraction are off threefold on average, which passed. Its 12 other rates are off twentyfold, and their changes between like cases by 106%, which missed. The worst are its only two of transition metals: Ti(NMe2)4 with NH3 is ten million times too slow, for no known reason, and Fe(CO)4 with H2, which changes spin, 20,000 times too fast. Its 20 activation energies are off by 7 kJ/mol (42%), which missed. In that order CCSD(T), which lacks that Ti case, is off by 6%, 16%, elevenfold, eightfold and 21%. Four more cases have no calculated rate. Nearly all the rates are of silanes and germanes, and none is of Mo, W, Ru, Rh or Ir, nor of an exchange between centres, a silylation, an addition to an oxo or a transfer of O.", "In 47 random cases with a rate, most of them small, a separate search from other random starts gave one over ten times higher in 1 (2%), by 300,000 times, and over ten times lower in 2.", "DFT refines only the potential's lowest saddle for a stage, unless that fails. "], "molecules": {"ZnCl2": {"spin": "singlet", "reacting_bonds": ["Zn–Cl 2.08 Å, order 1.10"], "charges_e": ["Zn +0.56"], "dipole_D": 0.03, "symmetry_number": 2}, "HCOOH": {"spin": "singlet", "reacting_bonds": ["H–O 0.97 Å, order 0.95"], "dipole_D": 1.52, "symmetry_number": 1}, "Zn(HCOO)Cl": {"spin": "singlet", "reacting_bonds": ["Zn–O 2.03 Å, order 0.49; summed over that group's 2 donor atoms, 0.99"], "charges_e": ["Zn +0.61"], "dipole_D": 2.56, "symmetry_number": 2}, "HCl": {"spin": "singlet", "reacting_bonds": ["H–Cl 1.28 Å, order 0.99"], "dipole_D": 1.26, "symmetry_number": 1}}, "reaction_enthalpy_at_298_K_kJ_mol": {"ωB97M-V": 26.8, "PW6B95-D3(BJ)": 27.0, "PBE0-D3(BJ)": 31.2, "r²SCAN-D4": 24.3, "CCSD(T)": 17.8, "range": "13.4 kJ/mol, 53% of their mean size", "signs": "agree"}, "of_which_zero_point_kJ_mol": -12.1, "reaction_entropy_at_298_K_J_mol_K": -9.2, "ωB97M-V_reaction_free_energy_at_1_bar_kJ_mol": {"100 °C": 30.3, "200 °C": 31.2, "300 °C": 32.0, "400 °C": 32.8}, "paths": [{"whole_spin": "singlet", "tries": 192, "path": "The lowest found. A lower one may exist.", "stages": [{"saddle_between": "the reactants' complex and the products' complex, by descents in DFT", "imaginary_mode_cm-1": "118i", "enthalpy_over_the_free_reactants_at_298_K_kJ_mol": {"ωB97M-V": 7.7, "PW6B95-D3(BJ)": 9.6, "PBE0-D3(BJ)": 7.4, "r²SCAN-D4": -2.1, "CCSD(T)": 3.7, "range": "11.7 kJ/mol, of values near zero", "signs": "differ"}, "of_which_zero_point_kJ_mol": -7.2, "entropy_at_298_K_J_mol_K": -141.1, "parting": ["Zn–Cl 2.53 Å, order 0.36", "H–O 1.76 Å, order 0.07"], "forming": ["Zn–O 1.92 Å, order 0.61; summed over that group's 2 donor atoms, 0.78", "H–Cl 1.32 Å, order 0.86"], "charge_on_the_first_reactants_atoms_e": 0.19, "structure_Å": "Zn 0.00 0.00 0.00; Cl 1.71 1.21 -0.23; Cl -1.82 0.68 -1.61; O -0.91 -1.29 1.09; C -1.26 -2.19 0.25; H -1.77 -3.08 0.66; O -1.04 -2.09 -0.97; H -1.75 -0.64 -1.67"}], "lowest_complexes_found": [{"what": "the reactants' complex", "enthalpy_over_the_free_reactants_at_298_K_kJ_mol": {"ωB97M-V": -78.2, "PW6B95-D3(BJ)": -73.8, "PBE0-D3(BJ)": -80.1, "r²SCAN-D4": -84.4, "range": "10.6 kJ/mol, 13% of their mean size", "signs": "agree"}, "entropy_at_298_K_J_mol_K": -139.5, "parting": ["Zn–Cl 2.18 Å, order 0.85", "H–O 1.00 Å, order 0.86"], "forming": ["Zn–O 2.07 Å, order 0.34", "H–Cl 2.04 Å, order 0.17"], "charge_on_the_first_reactants_atoms_e": -0.11}]}], "rates": {"°C": [100, 200, 300, 400], "log10_rate_constant_cm3_per_molecule_and_s": {"ωB97M-V": [-14.9, -14.5, -14.2, -14.0], "PW6B95-D3(BJ)": [-15.2, -14.7, -14.4, -14.1], "PBE0-D3(BJ)": [-14.9, -14.5, -14.2, -14.0], "r²SCAN-D4": [-13.7, -13.5, -13.3, -13.2], "CCSD(T)": [-14.3, -14.1, -13.9, -13.7], "range": [1.5, 1.2, 1.1, 0.9]}, "ωB97M-V_log10_chance_per_collision": [-5.5, -5.1, -4.9, -4.7], "ωB97M-V_limited_at_300_°C_by": "a saddle", "ωB97M-V_tunnelling_factor_at_the_highest_saddle": [1.0, 1.0, 1.0, 1.0]}, "run_times": ["search over shapes, conformers and spins, with the learned potential OrbMol-v2, 4 runs (2 to 6 atoms): 10 to 27 s each on 4 vCPUs (AMD EPYC, Intel Xeon).", "ωB97X-D3(BJ) relaxations and vibrations, and single points in four functionals, in PySCF, 3 runs (2 to 5 atoms): 8 to 63 s each on 4 vCPUs (AMD EPYC, Intel Xeon).", "ωB97X-D3(BJ) relaxations and vibrations, and single points in four functionals, in PySCF (6 atoms): 124 s on 8 vCPUs (AMD EPYC).", "search for a reaction's path, with the learned potential OrbMol-v2, 2 runs (8 atoms): 169 to 231 s each on 16 vCPUs (AMD EPYC, Intel Xeon).", "ωB97X-D3(BJ) saddle search and vibrations, and single points in four functionals, in PySCF (8 atoms): 1,046 s on 8 vCPUs (Intel Xeon).", "ωB97X-D3(BJ) relaxation of a complex, its vibrations, and single points in four functionals, in PySCF (8 atoms): 267 s on 8 vCPUs (AMD EPYC).", "CCSD(T) in a triple-zeta basis, and MP2 in that and a quadruple-zeta one, in PySCF (8 atoms): 869 s on 16 vCPUs (AMD EPYC).", "CCSD(T) in a triple-zeta basis, and MP2 in that and a quadruple-zeta one, in PySCF, 3 runs (2 to 5 atoms): 4 to 117 s each on 4 vCPUs (AMD EPYC, Intel Xeon).", "CCSD(T) in a triple-zeta basis, and MP2 in that and a quadruple-zeta one, in PySCF (6 atoms): 273 s on 8 vCPUs (AMD EPYC)."]}